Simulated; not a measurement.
{"series": "Pairs of an interstitial Ga with a defect on a site of Ga in wurtzite GaN, at the charge +2", "what_changes": "the partner", "about": "These values are gathered from the members' own records, and the series may have further members that aren't given here. A pair of members is compared in the methods that have both. The methods disagree on it if two put it in opposite orders, each by more than any stated margin, and it's otherwise too close to tell if one is within that margin. Signs are counted likewise. A percentage is null where the mean size is within the margin. Agreement between methods doesn't show that they're right.", "quantities": [{"quantity": "the relaxation volume with the Fermi level tied to the conduction band's edge, in Å³", "methods_and_checks": ["Plane-wave PAW DFT, from supercells' stresses, with each method on its own lattice. Against measurements, and as a share of their mean size, HSE06 missed the volumes of 12 dopants in Si, Ge, GaAs and diamond by 20% on average, the pressure shifts of 16 levels in Si, Ge, GaAs and InP by 19%, and the traceless dipoles of 6 defects in Si and diamond by 26%, with every clear sign right. Most of those levels' shifts are largely the band's own. No other host was checked, and so no oxide or nitride."], "members": [{"member": "Ca on a site of Ga", "HSE06": 33.5, "DD-r²SCAN": 33.0, "r²SCAN": 33.3}, {"member": "Cd on a site of Ga", "HSE06": 33.5, "DD-r²SCAN": 32.9, "r²SCAN": 33.4}], "agreement": {"margin": 0.7, "all methods": {"on_each_member's_sign": {"agree": 2, "disagree": 0}, "on_each_pair's_order": {"agree": 0, "disagree": 0, "too_close_to_tell": 1}}, "DD-r²SCAN against HSE06": {"on_each_member's_sign": {"agree": 2, "disagree": 0}, "on_each_pair's_order": {"agree": 0, "disagree": 0, "too_close_to_tell": 1}, "mean_difference": -0.55, "mean_absolute_difference_as_percent_of_the_mean_size": 1.6, "mean_absolute_difference_in_changes_between_members_as_percent_of_their_mean_size": null}, "r²SCAN against HSE06": {"on_each_member's_sign": {"agree": 2, "disagree": 0}, "on_each_pair's_order": {"agree": 0, "disagree": 0, "too_close_to_tell": 1}, "mean_difference": -0.15, "mean_absolute_difference_as_percent_of_the_mean_size": 0.4, "mean_absolute_difference_in_changes_between_members_as_percent_of_their_mean_size": null}}}]}